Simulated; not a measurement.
{"formula": "RbCuPdS5", "space_group": "P2_1/m", "property": "effective masses", "method": {"name": "r²SCAN without spin–orbit coupling or phonons, as the bare bands' conductivity masses, averaged over each edge's carriers at 300 K", "program": "The DFT code and BoltzTraP2 26.3.1", "known_error": "In our tests against HSE06 with spin–orbit coupling, r²SCAN's mean masses were 8% off for the electrons of 12 semiconductors and 13% off for the holes of nine, which were mostly too light."}, "notes": ["A carrier's mass is the harmonic mean over directions.", "The distance to the next band is the least at one k-point, among the states within 0.1 eV of the edge.", "Coordinates of k are in the reciprocal axes of the conventional cell.", "The remaining notes are on the crystal's structure and ground state.", "r²SCAN puts Cu's and Ag's filled d levels too high, so such a compound's gap is typically 0.6 to 1.1 eV too narrow, and can close."], "structure": {"cell": {"a": 6.123, "b": 6.813, "c": 8.709, "beta": 101.57}, "sites": [["Rb", "2e", 0.2308, 0.25, 0.4442], ["Cu", "2e", 0.4155, 0.25, 0.8894], ["Pd", "2a", 0, 0, 0], ["S", "2e", 0.5638, 0.25, 0.1535], ["S", "2e", 0.7822, 0.25, 0.6194], ["S", "2e", 0.7815, 0.25, 0.8536], ["S", "4f", 0.2113, 0.5149, 0.8007]], "relaxed_in": "r²SCAN", "starting_structure": "a guess, made by putting other elements into another crystal's structure, and relaxing or resizing it with learned potentials"}, "values": {"electron_mass_mₑ": 2.3, "electron_masses_by_direction_mₑ": {"at 9° from a": 1.6, "along b": 2.3, "at 9° from the normal to the ab plane": 4.8}, "electron_density_of_states_mass_mₑ": 5.2, "effective_density_of_conduction_states_at_300_K_per_cm3": 2.9e+20, "conduction_bottom_at": "near k = (0.5, 0.42, −0.5)", "distance_to_the_next_conduction_band_eV": 0.0, "hole_mass_mₑ": 1.3, "hole_masses_by_direction_mₑ": {"at 17° from a": 0.88, "at 17° from the normal to the ab plane": 1.1, "along b": 4.8}, "hole_density_of_states_mass_mₑ": 2.7, "effective_density_of_valence_states_at_300_K_per_cm3": 1.1e+20, "valence_top_at": "near k = (0.5, 0.34, 0)", "distance_to_the_next_valence_band_eV": 0.0}, "ground_state": {"method": "r²SCAN", "program": "dft", "energy_above_hull_meV_per_atom": 0, "magnetic_order": "none"}, "run_times": {"this_property": ["r²SCAN single point with band energies, 6 runs (16 atoms, 24 k-points): from 10 s (bands at 65 k-points) to 20 s (bands at 320 k-points) on 16 vCPUs (AMD EPYC), summing to 94 s.", "r²SCAN single point with band energies (16 atoms, 24 k-points, bands at 1 k-point): 7 s on 4 vCPUs (AMD EPYC).", "BoltzTraP2, band interpolation and Boltzmann transport (16 atoms, 7 bands, 620 irreducible k-points): 20 s on 4 vCPUs (Intel Xeon).", "Together these used 27 vCPU-minutes."]}}